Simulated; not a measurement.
{"property": "energy of a planar fault", "host": "ZnTe", "host_structure": "zinc-blende", "fault": "antiphase boundary on (1 1 2)", "series": ["The antiphase boundary on (1 1 2) in zinc-blende crystals", "Planar faults in zinc-blende ZnTe"], "definition": "The energy is the excess over the perfect crystal, for each unit of the fault's area. The two elements change places across the boundary, so that as built like atoms bond, as many of each. The cell's two boundaries aren't equivalent, and the energy is their mean. As it relaxed, its two sides moved 1.2 Å sideways from the ideal structure's.", "method": "r²SCAN, with plane waves and PAW, in a periodic cell of 96 atoms with no vacuum, and two boundaries in its 60 Å. The learned potential PET-MAD relaxed 4 shaken starts, and 4 in cells doubled in the plane. r²SCAN relaxed the ideal structure, the potential's lowest and a shake of the best, with the atoms and the cell's third vector free. No atom was added or removed. The plane waves faded out smoothly about a cutoff of 360 eV, with Gaussian smearing of 0.01 eV, and energies are taken to zero width. It was relaxed on 6×3×1 k-points, and its energy is on 11×5×1. The DFT code's search for lower electronic states ran on each final structure, and included magnetic ones. HSE06, PBEsol and LDA repeated it as single points on r²SCAN's structures, at 300, 300 and 300 eV. The structures were scaled by 0.992 for PBEsol and 0.981 for LDA, which brings the pure host to that functional's own volume. HSE06 took the coarser mesh, and its energies add r²SCAN's change from that to the finer one. There is no spin–orbit coupling, and no vibration or temperature. Neighbours are listed out to 3.23 Å, or to 1.22 times the nearest one's distance if that is more.", "known_errors": "Boundaries of this sort haven't been checked against measurements. Cells half as long again moved 14 faults' energies by 1.2 mJ/m² (0.5%) on average, and at most by 9 (2.5%). A search with about three times the starts changed none of 19 boundaries drawn at random.", "doubts": ["Some of these results are doubtful; see the notes after them."], "fault_energy_mJ_per_m2": {"r2SCAN": 1329, "HSE06": 1389, "PBEsol": 1263, "LDA": 1318}, "agreement": "The methods agree on the sign. They span 126, or 10% of their mean size.", "at_the_fault_r2SCAN": {"energy_for_each_cell_of_the_plane_meV": 3796.8, "area_of_that_cell_ang2": 45.79, "on_the_coarser_mesh_mJ_per_m2": 1329, "expansion_along_the_normal_ang": 0.266, "nearest_inequivalent_atoms": [{"element": "Zn", "height_ang": -3.26, "neighbours_ang": "2 Te at 2.614, 1 Te at 2.639, 1 Te at 2.677", "bader_charge_e": 0.59, "moment_muB": -0.01}, {"element": "Te", "height_ang": -3.12, "neighbours_ang": "1 Zn at 2.639, 1 Zn at 2.644, 1 Zn at 2.659, 1 Zn at 2.701", "bader_charge_e": -0.59, "moment_muB": 0.08}, {"element": "Zn", "height_ang": -2.14, "neighbours_ang": "1 Te at 2.626, 1 Te at 2.636, 1 Te at 2.646, 1 Te at 2.665", "bader_charge_e": 0.59, "moment_muB": -0.02}, {"element": "Te", "height_ang": -2.13, "neighbours_ang": "1 Zn at 2.626, 2 Zn at 2.635", "bader_charge_e": -0.46, "moment_muB": 0.34}, {"element": "Te", "height_ang": -1.86, "neighbours_ang": "1 Zn at 2.638, 1 Zn at 2.647, 1 Zn at 2.671, 1 Zn at 2.689", "bader_charge_e": -0.58, "moment_muB": -0.02}, {"element": "Zn", "height_ang": -1.84, "neighbours_ang": "1 Zn at 2.566, 2 Te at 2.646, 1 Te at 2.701", "bader_charge_e": 0.43, "moment_muB": 0.21}, {"element": "Te", "height_ang": -0.91, "neighbours_ang": "1 Zn at 2.636, 1 Zn at 2.657, 1 Zn at 2.665", "bader_charge_e": -0.48, "moment_muB": -0.38}, {"element": "Te", "height_ang": -0.86, "neighbours_ang": "1 Zn at 2.613, 1 Zn at 2.631, 1 Te at 2.770", "bader_charge_e": -0.28, "moment_muB": -0.06}, {"element": "Zn", "height_ang": -0.85, "neighbours_ang": "1 Zn at 2.378, 1 Te at 2.657, 1 Te at 2.689", "bader_charge_e": 0.34, "moment_muB": -0.01}, {"element": "Zn", "height_ang": -0.57, "neighbours_ang": "1 Zn at 2.566, 1 Te at 2.631, 1 Te at 2.638, 1 Te at 2.689", "bader_charge_e": 0.41, "moment_muB": -0.21}]}, "starts_on_the_coarser_mesh_r2SCAN": [{"start": "the ideal structure", "atoms": 96, "energy_mJ_per_m2": 1491, "sideways_move_from_the_ideal_ang": 0.46}, {"start": "the potential's lowest", "atoms": 96, "energy_mJ_per_m2": 1366, "sideways_move_from_the_ideal_ang": 1.19, "ended": "as the one given"}, {"start": "a shake of the best", "atoms": 96, "energy_mJ_per_m2": 1366, "sideways_move_from_the_ideal_ang": 1.18}], "perfect_crystal_r2SCAN": {"space_group": "F-43m (216)", "unstrained_cell_to_which_the_indices_refer": {"a_ang": 6.114, "b_ang": 6.114, "c_ang": 6.114, "alpha": 90.0, "beta": 90.0, "gamma": 90.0}, "bulk_modulus_at_fixed_shape_and_sites_GPa": 50, "unstrained_gap_eV": 1.8, "atoms": [{"element": "Zn", "neighbours_ang": "4 Te at 2.648", "bader_charge_e": 0.61}, {"element": "Te", "neighbours_ang": "4 Zn at 2.648", "bader_charge_e": -0.61}]}, "structure_r2SCAN": {"space_group": "P-1 (2)", "cell_ang": [[4.323, 0.0, 0.0], [0.0, 10.59, 0.0], [1.592, -0.398, 60.439]], "atoms_ang": ["Zn 1.304 7.426 0.424", "Te 1.314 4.778 0.447", "Zn -0.847 3.896 1.696", "Te -0.853 1.249 1.695", "Zn 1.309 0.367 2.945", "Te 1.299 8.310 2.917", "Zn -0.864 7.425 4.159", "Te -0.837 4.778 4.193", "Zn 1.328 3.896 5.446", "Te 1.311 1.249 5.445", "Zn -0.851 0.369 6.698", "Te -0.882 8.311 6.648", "Zn 1.276 7.422 7.881", "Te 1.356 4.776 7.946", "Zn -0.799 3.897 9.208", "Te -0.840 1.249 9.205", "Zn 1.325 0.355 10.449", "Te 1.192 8.301 10.365", "Zn -1.008 7.377 11.579", "Te -0.684 4.762 11.721", "Zn 1.513 3.854 13.002", "Te 1.294 1.216 12.978", "Zn -0.899 0.347 14.269", "Te -0.657 8.333 13.985", "Te 2.043 6.881 15.697", "Zn 2.286 4.277 15.412", "Te 0.093 3.408 16.704", "Zn -0.127 0.770 16.680", "Te 2.070 -0.138 17.961", "Zn 2.395 7.837 18.103", "Te 0.195 6.913 19.316", "Zn 0.061 4.268 19.232", "Te 2.227 3.375 20.477", "Zn 2.185 0.727 20.473", "Te 0.031 -0.152 21.735", "Zn 0.111 7.792 21.800", "Te 2.269 6.903 23.034", "Zn 2.238 4.255 22.983", "Te 0.076 3.374 24.236", "Zn 0.059 0.728 24.235", "Te 2.224 -0.154 25.488", "Zn 2.251 7.789 25.523", "Te 0.088 6.904 26.765", "Zn 0.078 4.257 26.737", "Te 2.240 3.375 27.987", "Zn 2.234 0.728 27.985", "Te 0.073 -0.154 29.235", "Zn 0.083 7.788 29.258", "Te 2.244 6.905 30.505", "Zn 2.241 4.258 30.484", "Te 0.079 3.376 31.733", "Zn 0.077 0.729 31.730", "Te 2.239 -0.155 32.977", "Zn 2.244 7.788 33.002", "Te 0.082 6.907 34.253", "Zn 0.081 4.260 34.230", "Te 2.242 3.377 35.476", "Zn 2.239 0.730 35.470", "Te 0.077 -0.154 36.715", "Zn 0.087 7.788 36.755", "Te 2.249 6.907 38.009", "Zn 2.243 4.259 37.972", "Te 0.082 3.383 39.219", "Zn 0.074 0.737 39.204", "Te 2.234 -0.158 40.438", "Zn 2.229 7.785 40.513", "Te 0.075 6.921 41.805", "Zn 0.059 4.269 41.723", "Te 2.223 3.370 42.933", "Zn 2.146 0.745 42.923", "Te 0.003 -0.180 44.146", "Zn 0.806 7.878 44.209", "Zn 2.174 6.938 45.912", "Te 2.976 4.406 45.975", "Zn 0.833 3.480 47.198", "Te 0.756 0.855 47.188", "Zn 2.920 -0.044 48.398", "Te 2.905 7.895 48.316", "Zn 0.750 7.031 49.608", "Te 0.746 4.384 49.683", "Zn 2.905 3.489 50.917", "Te 2.897 0.842 50.902", "Zn 0.736 -0.034 52.149", "Te 0.730 7.909 52.113", "Zn 2.893 7.028 53.366", "Te 2.902 4.380 53.406", "Zn 0.740 3.496 54.651", "Te 0.737 0.849 54.645", "Zn 2.898 -0.035 55.891", "Te 2.897 7.908 55.868", "Zn 0.735 7.028 57.119", "Te 0.741 4.380 57.144", "Zn 2.902 3.497 58.391", "Te 2.900 0.849 58.388", "Zn 0.738 -0.033 59.637", "Te 0.735 7.910 59.617"]}, "notes_on_the_results": {"doubts": ["In LDA the DFT code warned of uncompensated_moments."]}, "run_times": ["r²SCAN relaxation of the perfect crystal, in the DFT code (2 atoms): 9 s on 8 vCPUs (AMD EPYC).", "a search of a boundary's structures on the learned potential PET-MAD (96 atoms): 59 s on 16 vCPUs (Intel Xeon).", "r²SCAN relaxation of a fault, with single points of it and of the perfect crystal, in the DFT code (96 atoms): 719 s on one H100.", "HSE06 single points on r²SCAN's structures, in the DFT code (96 atoms): 60 s on one H100.", "PBEsol search for the perfect crystal's volume, in the DFT code (2 atoms): 5 s on 8 vCPUs (AMD EPYC).", "PBEsol single points on r²SCAN's structures, in the DFT code, 2 runs (96 atoms): 127 to 2,652 s each on 16 vCPUs (AMD EPYC 9755, Intel Xeon 6975P-C).", "LDA search for the perfect crystal's volume, in the DFT code (2 atoms): 3 s on 8 vCPUs (AMD EPYC).", "LDA single points on r²SCAN's structures, in the DFT code, 2 runs (96 atoms): 134 to 2,160 s each on 16 vCPUs (AMD EPYC 9755)."]}